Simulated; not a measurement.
{"formula": "Ba2Ag3InGe4", "space_group": "P-4m2", "property": "plasma frequency and Fermi velocity", "method": {"name": "r²SCAN", "program": "The DFT code and BoltzTraP2 26.3.1", "known_error": "In our tests on 28 metals, its plasma frequencies missed the measured ones by 13% in the median and were mostly too high, most of all in the magnets Fe and FeSn, at 1.7 and 2.6 times the measured."}, "notes": ["BoltzTraP2 interpolated the bands from 1440 irreducible k-points. The sums over the Fermi surface are at 300 K, without spin–orbit coupling. The plasma frequency is Drude's, unscreened. All electrons are taken to have one mean free path λ, which isn't calculated. Correlations that make electrons heavier are left out."], "structure": {"cell": {"a": 4.579, "c": 11.324}, "sites": [["Ba", "2g", 0, 0.5, 0.2577], ["Ag", "1a", 0, 0, 0], ["Ag", "2g", 0, 0.5, 0.6238], ["In", "1b", 0.5, 0.5, 0], ["Ge", "1c", 0.5, 0.5, 0.5], ["Ge", "1d", 0, 0, 0.5], ["Ge", "2g", 0, 0.5, 0.8587]], "relaxed_in": "r²SCAN", "starting_structure": "a guess, made by putting other elements into a known structure and scaling its cell"}, "values": {"plasma_frequency_eV": 3.87, "rms_fermi_velocity_1e5_m_per_s": 6.24, "resistivity_times_mean_free_path_1e-16_ohm_m2": 21.9, "lowest_plasma_frequency_eV": 2.2, "highest_plasma_frequency_eV": 4.47, "resistivity_times_mean_free_path_along_best_axis_1e-16_ohm_m2": 16.9, "resistivity_times_mean_free_path_along_worst_axis_1e-16_ohm_m2": 53.0}, "ground_state": {"method": "r²SCAN", "program": "dft", "energy_above_hull_meV_per_atom": 53, "magnetic_order": "none"}, "notes_on_the_results": {"notes": ["The plasma frequency is 4.47 eV in the ab plane and 2.20 along c, with a root mean square of 3.87. On their own k-mesh, these sums have 0.35 states per eV and atom at the Fermi level.", "The resistivity times λ is 16.9 × 10⁻¹⁶ Ω m² in the ab plane and 53.0 along c, with a harmonic mean of 21.9."]}, "run_times": {"this_property": ["r²SCAN single point with band energies (10 atoms, 196 k-points, bands at 40 k-points): 29 s on 4 vCPUs (AMD EPYC).", "r²SCAN single point with band energies, 8 runs (10 atoms, 196 k-points): from 16 s (bands at 225 k-points) to 80 s (bands at 1,440 k-points) on 16 vCPUs (AMD EPYC), summing to 4.6 min.", "BoltzTraP2, band interpolation and Boltzmann transport, 5 runs (10 atoms, 6 bands): from 4 s (40 irreducible k-points) to 15 s (1,440 irreducible k-points) on 4 vCPUs (Intel Xeon), summing to 33 s.", "Together these used 78 vCPU-minutes."]}}